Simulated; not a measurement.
{"formula": "CsTiPo2", "space_group": "C2/c", "property": "Bader charges", "method": {"name": "r²SCAN+rVV10, with Bader's analysis of the density", "program": "our DFT code", "known_error": "In our tests on over 100 crystals, our DFT code's and VASP's mean charges of an element differed by 0.01 e in the median, and by about 0.3 e at most, in perchlorates, where our DFT code's match a calculation with all the electrons."}, "notes": ["A Bader charge is not an oxidation state: in a salt it's usually smaller, and in an alloy it also counts how the atoms share the space.", "Our own script averages the atoms' charges, and gives any maximum of the density on a bond between two like atoms of a non-metal or metalloid to those atoms.", "The values leave out spin–orbit coupling.", "The remaining notes are on the crystal's structure and ground state.", "Nearly all the compounds of Po from which the hull is built are copies of like elements' compounds, so a missing competing phase is likelier than usual.", "Without a U, the gap in r²SCAN+rVV10 of a compound with moments on an open d shell can be several times too narrow.", "r²SCAN+rVV10 can choose the wrong magnetic order, or give one to a crystal that really has none."], "caution": "The crystal's structure or ground state is in some doubt; see the notes after the results.", "values": {"mean_charges_e": {"Cs": 0.77, "Ti": 1.29, "Po": -1.03}, "mean_basin_volumes_Å3": {"Cs": 41.9, "Ti": 14.7, "Po": 57.1}}, "structure": {"cell": {"a": 8.25, "b": 13.742, "c": 6.581, "beta": 113.69}, "sites": [["Cs", "4e", 0, 0.1422, 0.25], ["Ti", "4e", 0, 0.5014, 0.25], ["Po", "8f", 0.2062, 0.3858, 0.1062]], "relaxed_in": "r²SCAN+rVV10", "starting_structure": "a guess, made by putting other elements into another crystal's structure, with its cell estimated from like compounds, by learned potentials and a fit to DFT's volumes"}, "ground_state": {"method": "r²SCAN+rVV10", "program": "our DFT code", "energy_above_hull_meV_per_atom": 0, "magnetic_order": "antiferromagnetic"}, "notes_on_the_results": {"notes": ["The remaining notes are on the crystal's structure and ground state.", "The ground state's band edges weren't searched for again with spin–orbit coupling, so its gap with that may be too wide."]}, "run_times": {"this_property": ["Our DFT code, r²SCAN+rVV10 single point with Bader charges (16 atoms, 64 k-points, spin-polarised): 45 s on 16 vCPUs (AMD EPYC)."]}}